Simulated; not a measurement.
{"series": "Slip in zinc-blende GaP", "what_changes": "the fault or slip", "about": "These values are gathered from the members' own records, and the series may have further members that aren't given here. A pair of members is compared in the methods that have both. The methods disagree on it if two put it in opposite orders, each by more than any stated margin, and it's otherwise too close to tell if one is within that margin. Signs are counted likewise. A percentage is null where the mean size is within the margin. Agreement between methods doesn't show that they're right.", "quantities": [{"quantity": "the highest energy on the straight path, in mJ/m²", "methods_and_checks": ["r²SCAN relaxed a member in the DFT code, with plane waves and PAW, and any other functional is a single point on that structure, scaled to its own volume but for HSE06 and TASK. The energy of slip hasn't been checked against measurements."], "members": [{"member": "slip by 1/2[1 -1 0] on (1 1 0)", "r2SCAN": 1926.0, "HSE06": 1918.0, "PBEsol": 1722.0, "LDA": 1800.0}, {"member": "slip by 1/2[1 -1 0] on (1 1 1), in the glide set", "r2SCAN": 4154.0, "HSE06": 4288.0, "PBEsol": 3941.0, "LDA": 4088.0}, {"member": "slip by 1/2[1 -1 0] on (1 1 1), in the shuffle set", "r2SCAN": 1587.0, "HSE06": 1580.0, "PBEsol": 1381.0, "LDA": 1435.0}, {"member": "slip by 1/2[1 1 0] on (0 0 1)", "r2SCAN": 2793.0, "HSE06": 2847.0, "PBEsol": 2410.0, "LDA": 2496.0}, {"member": "slip by 1/6[1 1 -2] on (1 1 1), in the glide set", "r2SCAN": 1437.0, "HSE06": 1447.0, "PBEsol": 1412.0, "LDA": 1479.0}, {"member": "slip by 1/6[1 1 -2] on (1 1 1), in the glide set, beside an intrinsic fault, as in twinning", "r2SCAN": 1461.0, "HSE06": 1467.0, "PBEsol": 1432.0, "LDA": 1500.0}], "agreement": {"margin": 5.0, "all methods": {"on_each_member's_sign": {"agree": 6, "disagree": 0}, "on_each_pair's_order": {"agree": 13, "disagree": 2}}, "HSE06 against r2SCAN": {"on_each_member's_sign": {"agree": 6, "disagree": 0}, "on_each_pair's_order": {"agree": 15, "disagree": 0}, "mean_difference": 31.5, "mean_absolute_difference_as_percent_of_the_mean_size": 1.6, "mean_absolute_difference_in_changes_between_members_as_percent_of_their_mean_size": 5.0}, "PBEsol against r2SCAN": {"on_each_member's_sign": {"agree": 6, "disagree": 0}, "on_each_pair's_order": {"agree": 13, "disagree": 2}, "mean_difference": -177.0, "mean_absolute_difference_as_percent_of_the_mean_size": 7.9, "mean_absolute_difference_in_changes_between_members_as_percent_of_their_mean_size": 13.1}, "LDA against r2SCAN": {"on_each_member's_sign": {"agree": 6, "disagree": 0}, "on_each_pair's_order": {"agree": 13, "disagree": 2}, "mean_difference": -93.3, "mean_absolute_difference_as_percent_of_the_mean_size": 5.4, "mean_absolute_difference_in_changes_between_members_as_percent_of_their_mean_size": 13.0}}}, {"quantity": "the highest energy on the path that relaxes sideways, in mJ/m²", "methods_and_checks": ["r²SCAN relaxed a member in the DFT code, with plane waves and PAW, and any other functional is a single point on that structure, scaled to its own volume but for HSE06 and TASK. The energy of slip hasn't been checked against measurements."], "members": [{"member": "slip by 1/2[1 -1 0] on (1 1 0)", "r2SCAN": 1706.0, "HSE06": 1675.0, "PBEsol": 1658.0, "LDA": 1785.0}, {"member": "slip by 1/2[1 -1 0] on (1 1 1), in the glide set", "r2SCAN": 1437.0, "HSE06": 1447.0, "PBEsol": 1412.0, "LDA": 1479.0}, {"member": "slip by 1/2[1 -1 0] on (1 1 1), in the shuffle set", "r2SCAN": 1470.0, "HSE06": 1466.0, "PBEsol": 1263.0, "LDA": 1313.0}], "agreement": {"margin": 5.0, "all methods": {"on_each_member's_sign": {"agree": 3, "disagree": 0}, "on_each_pair's_order": {"agree": 2, "disagree": 1}}, "HSE06 against r2SCAN": {"on_each_member's_sign": {"agree": 3, "disagree": 0}, "on_each_pair's_order": {"agree": 3, "disagree": 0}, "mean_difference": -8.33, "mean_absolute_difference_as_percent_of_the_mean_size": 1.0, "mean_absolute_difference_in_changes_between_members_as_percent_of_their_mean_size": 15.2}, "PBEsol against r2SCAN": {"on_each_member's_sign": {"agree": 3, "disagree": 0}, "on_each_pair's_order": {"agree": 2, "disagree": 1}, "mean_difference": -93.3, "mean_absolute_difference_as_percent_of_the_mean_size": 6.1, "mean_absolute_difference_in_changes_between_members_as_percent_of_their_mean_size": 67.7}, "LDA against r2SCAN": {"on_each_member's_sign": {"agree": 3, "disagree": 0}, "on_each_pair's_order": {"agree": 2, "disagree": 1}, "mean_difference": -12.0, "mean_absolute_difference_as_percent_of_the_mean_size": 6.0, "mean_absolute_difference_in_changes_between_members_as_percent_of_their_mean_size": 87.7}}}]}